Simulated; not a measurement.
{"material": "P-3m1 CaCd₂As₂(0001) on P-3m1 HfS₂(0001)", "family": "junctions of semiconductors and insulators", "design": {"substrate": "HfS2", "film": "CaCd2As2", "fit": 1}, "method": "One abrupt interface between two stoichiometric slabs in vacuum, at 0 K, with the film strained to the substrate. Indices are on the axes of each space group's standard setting. Each crystal was relaxed beforehand in r²SCAN+rVV10 in VASP. The learned potential PET-MAD ranked its faces and endings, and with D3 chose the arrangement, and but for magnetic metals and some other magnets set the film's thinning and inner displacements and each slab's far face, which DFT holds as they are. r²SCAN+rVV10 in our DFT code (PAW, 480 eV, dipole correction) relaxed up to 6 Å on each side of the interface, and the same atoms of each slab alone, for up to three pairs of endings. The values are those of the pair with the highest work of separation less the cost of its two cuts, which is the potential's less what the bare slabs gain in DFT. Band edges are those of the unstrained bulk crystals in HSE06, plus any spin–orbit shift from r²SCAN in VASP, lined up by the atoms' potentials in each slab's middle, and followed to the interface along any field there.", "check_against_measurements": {"summary": "The valence offsets were compared with published measurements on 103 pairs, whatever face was measured, and the conduction offsets on 40, many of them derived from measured gaps. They were 0.91 and 0.93 eV off (root mean square). Half of the valence offsets were within 0.38 eV, but 19 missed by over 1 eV, and the worst by 3.9 eV. Sorted afterwards, those with a face that is said to be made neutral by a partly filled plane, or with a warning of a field, did no better than predicting no change, and those with a gap of over 6 eV were about 1.2 eV off. The work and the dipole are unchecked. About a fifth of the library was added after this comparison: most of its magnets, ordered alloys and semimetals, every crystal of over 24 atoms, and those with Pr, Nd or a noble gas.", "properties": {"valence offset": {"bar": "missed, with a mean error in a change of 0.92 eV, against a bar of 0.35 and 1.76 for predicting no change", "least_change_taken_as_resolved": "0.95 eV"}, "conduction offset": {"bar": "missed, with a mean error in a change of 0.70 eV, against a bar of 0.35 and 1.42 for predicting no change", "least_change_taken_as_resolved": "0.95 eV"}}}, "warnings": ["Nothing tests how far the two crystals would react in time, or whether this interface could be grown. Other faces, endings or oxygen contents can give very different values."], "caution": "Some of these results are doubtful; see the notes after them.", "substrate": {"formula": "HfS2", "space_group": "P-3m1", "lattice_lengths_A": [3.63, 3.63, 5.885], "face": "(0001)", "cells_in_the_ending": 1, "outer_planes_before_relaxing": "S, Hf at 1.4 Å, S at 2.9 Å", "on_the_relaxed_bare_face": "each element's outermost atom lies at a depth of 0.0 Å for S and 1.4 Å for Hf", "hse06_gap_eV": 1.85, "r2scan_rvv10_gap_without_spin_orbit_coupling_eV": 1.33, "spin_orbit_coupling_included": true, "bare_ionisation_energy_eV": 6.81, "bare_electron_affinity_eV": 4.96}, "film": {"formula": "CaCd2As2", "space_group": "P-3m1", "lattice_lengths_A": [4.398, 4.398, 7.155], "face": "(0001)", "cells_in_the_ending": 1, "outer_planes_before_relaxing": "Cd, As at 0.9 Å, Ca at 2.6 Å", "on_the_relaxed_bare_face": "each element's outermost atom lies at a depth of 0.0 Å for Cd, 0.8 Å for As and 2.6 Å for Ca", "note": "The lattice lengths are the unstrained crystal's, and the bare levels the strained film's.", "hse06_gap_eV": 0.91, "r2scan_rvv10_gap_without_spin_orbit_coupling_eV": 0.77, "spin_orbit_coupling_included": true, "bare_ionisation_energy_eV": 3.69, "bare_electron_affinity_eV": 2.78}, "fit": "3 cells of CaCd₂As₂(0001) on 4 of HfS₂(0001), with [01-10] along [11-20], in 45.6 Å² and 108 atoms; the film is strained by −4.7% and −4.7% in the plane and +3.5% along its normal", "values": {"valence_offset_eV": 1.51, "conduction_offset_eV": 0.57, "work_of_separation_J_per_m2": 0.59, "shortest_distance_across_A": 2.8, "interface_dipole_eV": -1.61, "alignment": "staggered (type II), with the lower conduction edge in HfS₂ and the higher valence edge in CaCd₂As₂"}, "standard_errors": {"valence_offset_eV": 0.2, "conduction_offset_eV": 0.2, "interface_dipole_eV": 0.2}, "definitions": {"valence_offset_eV": "The film's valence edge less the substrate's.", "conduction_offset_eV": "The film's conduction edge less the substrate's.", "work_of_separation_J_per_m2": "The energy to part the interface into two relaxed slabs, with the film still strained.", "shortest_distance_across_A": "The shortest distance between an atom of the substrate and one of the film.", "interface_dipole_eV": "How far joining raises the film's levels against the substrate's, from where a common vacuum level puts them.", "standard_errors": "Rough allowances for tied endings, a field in a slab, charge in r²SCAN's bands or a semimetal's gap on the k-mesh. They aren't statistical, and leave out the method's own error."}, "search": ["the learned potential PET-MAD, with D3's dispersion, relaxed 32 placings, and has a work of separation of 0.75 J/m² for this one", "HfS₂ ends, before relaxing and in one cell of its face, in S, Hf at 1.4 Å, S at 2.9 Å", "CaCd₂As₂ ends, before relaxing and in one cell of its face, in Cd, As at 0.9 Å, Ca at 2.6 Å"], "other_endings": [], "bonding": "shortest distance across 2.80 Å (Cd–S, the film's atom first); contacts within 1.17 times their covalent radii and 0.7 Å of both atoms' shortest: Cd–S 6.6 per nm² at 2.80–2.84 Å", "structure": {"cell_A": [[7.26, 0.0, 0.0], [-3.63, 6.287, 0.0], [0.0, 0.0, 64.0]], "symbols": "S Hf S S Hf S S Hf S S Hf S S Hf S S Hf S S Hf S S Hf S S Hf S S Hf S S Hf S S Hf S S Hf S S Hf S S Hf S S Hf S Cd As Ca As Cd Cd As Ca As Cd Cd As Ca As Cd Cd As Ca As Cd Cd As Ca As Cd Cd As Ca As Cd Cd As Ca As Cd Cd As Ca As Cd Cd As Ca As Cd Cd As Ca As Cd Cd As Ca As Cd Cd As Ca As Cd", "substrate_atoms": 48, "positions_from_the_learned_potential_A": [[1.81, 1.04, 6.75], [3.62, 6.27, 8.18], [-0.0, 2.09, 9.62], [1.81, 1.05, 12.63], [0.0, 0.0, 14.06], [-0.0, 2.1, 15.5], [1.81, 1.05, 18.51], [0.0, 0.0, 19.95], [-0.0, 2.1, 21.39], [1.8, 1.04, 24.33], [7.24, 0.0, 25.75], [-0.01, 2.1, 27.19], [-0.0, 4.18, 6.75], [5.44, 3.13, 8.18], [-1.82, 5.23, 9.62], [-0.0, 4.19, 12.63], [5.44, 3.14, 14.06], [-1.81, 5.24, 15.5], [-0.0, 4.19, 18.51], [5.44, 3.14, 19.95], [-1.81, 5.24, 21.39], [-0.01, 4.2, 24.33], [5.44, 3.14, 25.75], [-1.84, 5.25, 27.23], [5.44, 1.04, 6.75], [-0.01, 6.27, 8.18], [3.63, 2.09, 9.62], [5.44, 1.05, 12.63], [3.63, 0.0, 14.06], [3.63, 2.1, 15.5], [5.44, 1.05, 18.51], [3.63, 0.0, 19.95], [3.63, 2.1, 21.39], [5.42, 1.05, 24.33], [-0.02, 6.28, 25.75], [3.64, 2.09, 27.23], [3.63, 4.18, 6.75], [1.81, 3.13, 8.18], [1.81, 5.23, 9.62], [3.63, 4.19, 12.63], [1.81, 3.14, 14.06], [1.81, 5.24, 15.5], [3.63, 4.19, 18.51], [1.81, 3.14, 19.95], [1.81, 5.24, 21.39], [3.62, 4.19, 24.33], [1.8, 3.14, 25.75], [1.79, 5.22, 27.23], [-0.09, 2.1, 57.25], [1.12, 0.01, 56.5], [2.33, 2.11, 54.66], [-0.09, 2.1, 52.93], [1.12, 0.01, 51.93], [-0.09, 2.1, 50.04], [1.12, 0.01, 49.02], [2.33, 2.1, 47.28], [-0.09, 2.1, 45.55], [1.12, 0.01, 44.53], [-0.09, 2.1, 42.64], [1.12, 0.01, 41.62], [2.33, 2.1, 39.88], [-0.09, 2.1, 38.15], [1.12, 0.01, 37.12], [-0.09, 2.1, 35.23], [1.13, 0.0, 34.27], [2.31, 2.1, 32.46], [-0.09, 2.1, 30.7], [-2.48, 6.26, 29.83], [3.54, 4.2, 57.25], [4.75, 2.1, 56.5], [-1.3, 4.2, 54.66], [3.54, 4.2, 52.93], [4.75, 2.1, 51.93], [3.54, 4.2, 50.04], [4.75, 2.1, 49.02], [-1.3, 4.2, 47.28], [3.54, 4.2, 45.55], [4.75, 2.1, 44.53], [3.54, 4.2, 42.64], [4.75, 2.1, 41.62], [-1.3, 4.2, 39.88], [3.54, 4.2, 38.15], [4.75, 2.1, 37.12], [3.54, 4.2, 35.23], [4.75, 2.1, 34.27], [-1.29, 4.18, 32.46], [3.54, 4.2, 30.82], [4.71, 2.1, 29.83], [3.54, 0.01, 57.25], [1.12, 4.2, 56.5], [5.96, 0.01, 54.66], [3.54, 0.01, 52.93], [1.12, 4.2, 51.93], [3.54, 0.01, 50.04], [1.12, 4.2, 49.02], [5.96, 0.01, 47.28], [3.54, 0.01, 45.55], [1.12, 4.2, 44.53], [3.54, 0.01, 42.64], [1.12, 4.2, 41.62], [5.96, 0.01, 39.88], [3.54, 0.01, 38.15], [1.12, 4.2, 37.12], [3.54, 0.01, 35.23], [1.12, 4.2, 34.26], [5.97, 0.03, 32.46], [3.55, 0.0, 30.82], [1.15, 4.23, 29.83]], "relaxed_positions_A": [[1.81, 1.04, 6.75], [3.62, 6.27, 8.18], [-0.0, 2.09, 9.62], [1.81, 1.05, 12.63], [0.0, 0.0, 14.06], [0.0, 2.1, 15.5], [1.81, 1.05, 18.51], [0.0, 0.0, 19.95], [0.0, 2.1, 21.39], [1.81, 1.04, 24.33], [7.25, 0.01, 25.75], [-0.01, 2.1, 27.18], [-0.0, 4.18, 6.75], [5.44, 3.13, 8.18], [-1.82, 5.23, 9.62], [0.0, 4.19, 12.63], [5.44, 3.14, 14.06], [-1.81, 5.24, 15.5], [0.0, 4.19, 18.51], [5.44, 3.14, 19.95], [-1.81, 5.24, 21.39], [-0.01, 4.2, 24.32], [5.44, 3.14, 25.75], [-1.84, 5.25, 27.24], [5.44, 1.04, 6.75], [-0.01, 6.27, 8.18], [3.63, 2.09, 9.62], [5.44, 1.05, 12.63], [3.63, 0.0, 14.06], [3.63, 2.1, 15.5], [5.44, 1.05, 18.51], [3.63, 0.0, 19.95], [3.63, 2.1, 21.39], [5.43, 1.04, 24.32], [-0.01, 6.29, 25.75], [3.63, 2.1, 27.24], [3.63, 4.18, 6.75], [1.81, 3.13, 8.18], [1.81, 5.23, 9.62], [3.63, 4.19, 12.63], [1.81, 3.14, 14.06], [1.81, 5.24, 15.5], [3.63, 4.19, 18.51], [1.81, 3.14, 19.95], [1.81, 5.24, 21.39], [3.62, 4.19, 24.34], [1.79, 3.15, 25.75], [1.79, 5.23, 27.24], [-0.09, 2.1, 57.32], [1.12, 0.0, 56.57], [2.33, 2.1, 54.73], [-0.09, 2.1, 53.0], [1.12, 0.0, 52.0], [-0.09, 2.1, 50.11], [1.12, 0.0, 49.09], [2.33, 2.1, 47.35], [-0.09, 2.1, 45.62], [1.12, 0.0, 44.6], [-0.09, 2.1, 42.7], [1.12, 0.0, 41.68], [2.33, 2.1, 39.95], [-0.09, 2.1, 38.21], [1.12, 0.0, 37.19], [-0.09, 2.1, 35.3], [1.13, 0.0, 34.31], [2.32, 2.1, 32.51], [-0.09, 2.1, 30.69], [-2.48, 6.26, 29.82], [3.54, 4.2, 57.32], [4.75, 2.1, 56.57], [-1.3, 4.2, 54.73], [3.54, 4.2, 53.0], [4.75, 2.1, 52.0], [3.54, 4.2, 50.11], [4.75, 2.1, 49.09], [-1.3, 4.2, 47.35], [3.54, 4.2, 45.62], [4.75, 2.1, 44.6], [3.54, 4.2, 42.7], [4.75, 2.1, 41.68], [-1.3, 4.2, 39.95], [3.54, 4.2, 38.21], [4.75, 2.1, 37.19], [3.54, 4.2, 35.3], [4.75, 2.1, 34.31], [-1.29, 4.18, 32.51], [3.55, 4.2, 30.83], [4.71, 2.1, 29.82], [3.54, 0.0, 57.32], [1.12, 4.19, 56.57], [5.96, 0.01, 54.73], [3.54, 0.0, 53.0], [1.12, 4.2, 52.0], [3.54, 0.0, 50.11], [1.12, 4.2, 49.09], [5.96, 0.0, 47.35], [3.54, 0.0, 45.62], [1.12, 4.2, 44.6], [3.54, 0.0, 42.7], [1.12, 4.2, 41.68], [5.96, 0.0, 39.95], [3.54, 0.0, 38.21], [1.12, 4.2, 37.19], [3.54, 0.0, 35.3], [1.13, 4.2, 34.31], [5.98, 0.02, 32.51], [3.55, 0.0, 30.84], [1.15, 4.24, 29.82]], "largest_force_eV_per_A": 0.028}, "notes_on_the_results": {"warnings": ["The slab of CaCd₂As₂ carries a field, by which its levels are put 0.12 eV higher at the interface than in its middle. The values are less sure for that.", "In the slab of CaCd₂As₂, the elements' potentials have shifted from the bulk's by amounts that differ by 0.36 eV, and their mean places its edges.", "In r²SCAN's narrower gaps the two crystals' bands overlap, so charge that passes between them may make the offsets too small."]}, "run_times": ["structure search with the learned potential PET-MAD and D3 (108 atoms): 90 s on 16 vCPUs (AMD EPYC).", "r²SCAN+rVV10 potentials and edges of a bulk crystal in our DFT code, 2 runs (3 to 5 atoms): 4 to 5 s each on 16 vCPUs (AMD EPYC).", "HSE06 band edges of a bulk crystal in our DFT code, 2 runs (3 to 5 atoms): 8 to 9 s each on 16 vCPUs (AMD EPYC).", "r²SCAN+rVV10 relaxation of a slab in our DFT code, 3 runs (48 to 108 atoms): 23 to 2,456 s each on 16 vCPUs (AMD EPYC, Intel Xeon).", "r²SCAN+rVV10 single point of a slab in our DFT code, 3 runs (48 to 108 atoms): 16 to 334 s each on 16 vCPUs (AMD EPYC)."]}